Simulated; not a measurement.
{"reaction": "Pt(CH3)2(cod) + Si2H6 → Pt(SiH3)(CH3)(cod) + SiH3CH3", "what": "Silylation in the gas: CH3 on Pt changes places with SiH3 on the Si of Si2H6.", "abbreviations": {"cod": "1,5-cyclooctadiene, C8H12"}, "about": "One reaction of two uncharged molecules in the gas. The first is a precursor for atomic layer or chemical vapour deposition, a fragment of one or the product of its earlier exchanges, and the other a co-reactant, etchant, by-product or radical that it may meet. Such reactions run where doses overlap, and are only analogues of those on a surface. The reaction was listed by rule, so the same pair may react faster in another way, and its molecules may never have been made. Each is taken as a monomer, though some, such as BH3 and many of Al's, dimerise. Formulas show which atoms are joined, and no multiple bonds.", "method": {"program": "PySCF 2.15.1, in Gaussian basis sets with density fitting. Elements beyond Kr have scalar-relativistic core potentials, and lighter ones no relativity.", "search": "The learned potential OrbMol-v2 searched each molecule's shapes, conformers and spins. It sought the path from random guesses with the bonds half made, and by drawing the free molecules together, and followed each saddle down on both sides. Isomers of one complex are taken to interconvert freely.", "structures": "The lowest few forms of each molecule and the lowest path's saddles were relaxed in ωB97X-D3(BJ), in def2-TZVP with def2-SVP on C and H. So were that path's intermediates, and the reactants' complex and the deepest one where the potential binds them by over 34 kJ/mol, in one whole spin. That functional also gave the harmonic vibrations (by finite differences), the dipoles, the Mayer bond orders and the Hirshfeld charges, whose free atoms are spherical, spin-restricted Hartree–Fock ones.", "energies": "Single points on those structures in def2-TZVPD, with no counterpoise correction. ωB97M-V is the main method, and each molecule has the spin that is lowest in it. Open shells are unrestricted, and so is a singlet saddle, pair's complex or molecule with a partly filled d shell, where ωB97X-D3(BJ) finds that lower. Those states were tested for stability only in that functional, from which the others start. The d⁰ molecules of Cr, Ru and Os were tested too, unless a doubt says otherwise, but are taken as open shells only where all four functionals prefer that by 8 kJ/mol or more, since exact exchange favours it. Other singlet molecules are restricted and untested. r²SCAN has no exact exchange, and usually puts barriers too low. Spin–orbit coupling is left out, but for the levels of free O, OH and halogen atoms, which are from separate first-order PBE0 runs in our DFT code.", "thermal_terms": "Ideal gases at 1 bar, of rigid rotors with unscaled harmonic vibrations, each in one conformer. The entropy of modes under about 100 cm⁻¹ is damped by Grimme's formula. All the methods share these terms.", "rates": "Transition-state theory from the free reactants over each saddle, with Eckart's tunnelling. That is in series with their meeting, as hard spheres 5 Å across, and with the products' parting, by detailed balance with such a meeting (or for a single product, with its falling apart at kT/h). They're forward rates, in the limit of high pressure, with any complex in a steady state. An error of 10 kJ/mol changes one eightfold at 300 °C. The shared entropies' error can be tenfold too, and isn't in the spread."}, "known_errors": ["Against measurements on small molecules, ωB97M-V missed three of our five marks. Its reaction enthalpies are off by 7 kJ/mol on average (8%) in 27 cases with no transition metal, which passed, and by 20 (24%) in 14 with one, which missed. Its 16 rates of abstraction are off threefold on average, which passed. Its 12 other rates are off twentyfold, and their changes between like cases by 106%, which missed. The worst are its only two of transition metals: Ti(NMe2)4 with NH3 is ten million times too slow, for no known reason, and Fe(CO)4 with H2, which changes spin, 20,000 times too fast. Its 20 activation energies are off by 7 kJ/mol (42%), which missed. In that order CCSD(T), which lacks that Ti case, is off by 6%, 16%, elevenfold, eightfold and 21%. Four more cases have no calculated rate. Nearly all the rates are of silanes and germanes, and none is of Mo, W, Ru, Rh or Ir, nor of an exchange between centres, a silylation, an addition to an oxo or a transfer of O.", "In 47 random cases with a rate, most of them small, a separate search from other random starts gave one over ten times higher in 1 (2%), by 300,000 times, and over ten times lower in 2.", "DFT refines only the potential's lowest saddle for a stage, unless that fails. "], "molecules": {"Pt(CH3)2(cod)": {"spin": "singlet", "reacting_bonds": ["Pt–C 2.06 Å, order 0.93"], "charges_e": ["Pt +0.36"], "dipole_D": 3.82, "symmetry_number": 2}, "Si2H6": {"spin": "singlet", "reacting_bonds": ["Si–Si 2.33 Å, order 0.95"], "charges_e": ["Si +0.20"], "dipole_D": 0.0, "symmetry_number": 6}, "Pt(SiH3)(CH3)(cod)": {"spin": "singlet", "reacting_bonds": ["Pt–Si 2.31 Å, order 0.96"], "charges_e": ["Pt +0.25"], "dipole_D": 5.36, "symmetry_number": 1}, "SiH3CH3": {"spin": "singlet", "reacting_bonds": ["Si–C 1.87 Å, order 1.10"], "charges_e": ["Si +0.31"], "dipole_D": 0.83, "symmetry_number": 3}}, "reaction_enthalpy_at_298_K_kJ_mol": {"ωB97M-V": -98.2, "PW6B95-D3(BJ)": -92.2, "PBE0-D3(BJ)": -86.4, "r²SCAN-D4": -85.7, "range": "12.5 kJ/mol, 14% of their mean size", "signs": "agree"}, "of_which_zero_point_kJ_mol": 1.0, "reaction_entropy_at_298_K_J_mol_K": 9.5, "ωB97M-V_reaction_free_energy_at_1_bar_kJ_mol": {"100 °C": -101.5, "200 °C": -101.9, "300 °C": -102.2, "400 °C": -102.4}, "paths": [{"whole_spin": "singlet", "tries": 208, "path": "The lowest found. A lower one may exist.", "stages": [{"saddle_between": "the reactants' complex and an intermediate that of the reacting bonds has only the old Pt–C and the new Pt–Si, by descents on the potential, whose saddle is like this one", "imaginary_mode_cm-1": "171i", "enthalpy_over_the_free_reactants_at_298_K_kJ_mol": {"ωB97M-V": 67.8, "PW6B95-D3(BJ)": 61.4, "PBE0-D3(BJ)": 66.3, "r²SCAN-D4": 74.1, "range": "12.7 kJ/mol, 19% of their mean size", "signs": "agree"}, "of_which_zero_point_kJ_mol": 11.8, "entropy_at_298_K_J_mol_K": -191.1, "parting": ["Pt–C 2.13 Å, order 0.92", "Si–Si 2.37 Å, order 0.88"], "forming": ["Pt–Si 2.86 Å, order 0.19", "Si–C 2.98 Å, order 0.05"], "other_bonds_between_the_two": ["Pt–Si 2.87 Å, order 0.20"], "charge_on_the_first_reactants_atoms_e": 0.15, "structure_Å": "Pt 0.00 0.00 0.00; C 1.50 0.58 -1.29; H 2.42 0.01 -1.10; H 1.72 1.65 -1.17; H 1.20 0.42 -2.34; C -0.99 1.65 -0.90; H -0.68 1.85 -1.94; H -2.09 1.62 -0.87; H -0.67 2.52 -0.30; C -1.44 -1.04 1.50; H -2.22 -1.49 0.87; C -1.50 0.33 1.66; H -2.33 0.85 1.17; C -0.73 1.13 2.68; H -1.28 1.13 3.64; H -0.72 2.17 2.34; C 0.71 0.65 2.91; H 0.75 -0.14 3.67; H 1.30 1.49 3.31; C 1.40 0.15 1.64; H 2.20 0.79 1.26; C 1.41 -1.20 1.23; H 2.24 -1.50 0.58; C 0.73 -2.33 1.98; H 1.34 -2.63 2.85; H 0.71 -3.20 1.31; C -0.70 -2.00 2.42; H -0.71 -1.58 3.44; H -1.28 -2.93 2.48; Si -0.01 -2.41 -1.53; H -0.51 -3.49 -0.62; H 1.43 -2.23 -1.32; H -0.09 -2.97 -2.92; Si -1.87 -0.99 -1.95; H -1.61 -0.05 -3.06; H -2.85 -0.47 -0.97; H -2.59 -2.16 -2.55"}, {"saddle_between": "an intermediate that of the reacting bonds has only the old Pt–C and the new Pt–Si and the products' complex, by descents in DFT", "imaginary_mode_cm-1": "227i", "enthalpy_over_the_free_reactants_at_298_K_kJ_mol": {"ωB97M-V": 7.2, "PBE0-D3(BJ)": 18.6, "r²SCAN-D4": 27.1, "range": "19.9 kJ/mol, 113% of their mean size", "signs": "agree"}, "of_which_zero_point_kJ_mol": 11.3, "entropy_at_298_K_J_mol_K": -185.1, "parting": ["Pt–C 2.33 Å, order 0.38", "Si–Si 3.68 Å, order 0.02"], "forming": ["Pt–Si 2.33 Å, order 0.96", "Si–C 2.10 Å, order 0.75"], "other_bonds_between_the_two": ["Pt–Si 2.38 Å, order 0.67", "C–Si 2.71 Å, order 0.18"], "charge_on_the_first_reactants_atoms_e": 0.24, "structure_Å": "Pt 0.00 0.00 0.00; C 0.23 -1.18 -1.99; H 0.76 -2.14 -2.07; H 0.12 -0.73 -2.99; H -0.80 -1.39 -1.65; C -1.13 1.37 -1.11; H -1.21 0.97 -2.13; H -2.14 1.45 -0.68; H -0.72 2.39 -1.20; C -2.03 -1.80 0.90; H -2.60 -1.87 -0.04; C -2.12 -0.66 1.61; H -2.78 0.13 1.22; C -1.46 -0.36 2.93; H -2.08 -0.77 3.75; H -1.47 0.73 3.06; C -0.01 -0.86 3.11; H 0.00 -1.90 3.49; H 0.45 -0.26 3.91; C 0.91 -0.80 1.90; H 1.81 -0.19 2.04; C 1.01 -1.78 0.91; H 1.98 -1.84 0.40; C 0.20 -3.05 0.79; H 0.75 -3.86 1.30; H 0.18 -3.34 -0.27; C -1.25 -3.02 1.32; H -1.25 -3.09 2.42; H -1.76 -3.92 0.96; Si 0.17 2.00 1.18; H 1.01 2.97 0.42; H 0.81 1.91 2.53; H -1.15 2.67 1.43; Si 1.79 0.16 -1.57; H 2.65 -0.68 -2.46; H 2.77 0.44 -0.47; H 1.53 1.41 -2.32"}], "lowest_complexes_found": [{"what": "an intermediate that of the reacting bonds has only the old Pt–C and the new Pt–Si", "enthalpy_over_the_free_reactants_at_298_K_kJ_mol": {"ωB97M-V": -49.9, "PW6B95-D3(BJ)": -36.1, "PBE0-D3(BJ)": -36.2, "r²SCAN-D4": -27.8, "range": "22.1 kJ/mol, 59% of their mean size", "signs": "agree"}, "entropy_at_298_K_J_mol_K": -190.2, "parting": ["Pt–C 2.18 Å, order 0.81", "Si–Si 3.04 Å, order 0.13"], "forming": ["Pt–Si 2.39 Å, order 0.80", "Si–C 2.86 Å, order 0.09"], "other_bonds_between_the_two": ["Pt–Si 2.33 Å, order 0.86"], "charge_on_the_first_reactants_atoms_e": 0.25}]}], "rates": {"°C": [100, 200, 300, 400], "log10_rate_constant_cm3_per_molecule_and_s": {"ωB97M-V": [-25.9, -23.8, -22.3, -21.3], "PBE0-D3(BJ)": [-25.7, -23.6, -22.2, -21.2], "r²SCAN-D4": [-26.8, -24.5, -22.9, -21.8], "range": [1.1, 0.9, 0.7, 0.6]}, "ωB97M-V_log10_chance_per_collision": [-16.4, -14.3, -12.9, -11.9], "ωB97M-V_limited_at_300_°C_by": "a saddle", "ωB97M-V_tunnelling_factor_at_the_highest_saddle": [1.0, 1.0, 1.0, 1.0]}, "doubts": ["Some of these results are doubtful; see the notes after them."], "notes_on_the_results": {"doubts": ["The singlet saddle didn't converge in PW6B95-D3(BJ)."]}, "run_times": ["search over shapes, conformers and spins, with the learned potential OrbMol-v2, 2 runs (29 atoms): 125 to 180 s each on 16 vCPUs (AMD EPYC).", "ωB97X-D3(BJ) relaxations and vibrations, and single points in four functionals, in PySCF (29 atoms): 2,460 s on 8 vCPUs (AMD EPYC).", "search over shapes, conformers and spins, with the learned potential OrbMol-v2, 2 runs (8 atoms): 14 to 16 s each on 4 vCPUs (Intel Xeon).", "ωB97X-D3(BJ) relaxations and vibrations, and single points in four functionals, in PySCF, 2 runs (8 atoms): 60 to 72 s each on 4 vCPUs (AMD EPYC).", "ωB97X-D3(BJ) relaxations and vibrations, and single points in four functionals, in PySCF (29 atoms): 2,421 s on 16 vCPUs (AMD EPYC).", "search for a reaction's path, with the learned potential OrbMol-v2, 2 runs (37 atoms): 1,988 to 3,916 s each on 16 vCPUs (AMD EPYC, Intel Xeon).", "ωB97X-D3(BJ) saddle search and vibrations, and single points in four functionals, in PySCF, 2 runs (37 atoms): 7,493 to 17,038 s each on 16 vCPUs (AMD EPYC).", "ωB97X-D3(BJ) relaxation of a complex, its vibrations, and single points in four functionals, in PySCF (37 atoms): 8,274 s on 16 vCPUs (AMD EPYC)."]}